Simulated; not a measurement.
{"series": "B at the grain boundaries of Ir (fcc)", "what_changes": "the boundary", "about": "These values are gathered from the members' own records, and the series may have further members that aren't given here. A pair of members is compared in the methods that have both. The methods disagree on it if two put it in opposite orders, each by more than any stated margin, and it's otherwise too close to tell if one is within that margin. Signs are counted likewise. A percentage is null where the mean size is within the margin. Agreement between methods doesn't show that they're right.", "quantities": [{"quantity": "segregation energy, in eV: the guest's lowest form at the boundary less its lowest in the bulk, so negative where it's bound", "methods_and_checks": ["r²SCAN relaxations, from a learned potential's search, with the other methods as single points on those structures, scaled to their own lattices. They're at 0 K, with one guest in a small periodic cell. In our tests on 14 cases in metals, twice the area moved the lowest segregation energy by 0.04 eV on average (6% of the mean size, and at most 0.20 eV), and the change in the work of separation by 0.05 eV on average (5% of the mean size, and at most 0.39 eV). Harder searches on other potentials found a form over 0.05 eV lower, in the bulk or at the boundary, in none of 40 random cases, and on the faces in 1 of 40. This sort missed its lab check, of segregation energies in metals. Differences between guests' enthalpies in one metal were off by 0.43 eV, or 139% of their measured size. The median of three of our higher-energy boundaries stood for a polycrystal. Ours is the lowest site's energy at 0 K, while a measurement is made hot, and averages over many sites."], "members": [{"member": "Σ3 (111)[1-10] symmetric tilt boundary", "r²SCAN": 0.02, "PBEsol": 0.01, "RPBE": 0.02}, {"member": "Σ11 (113)[1-10] symmetric tilt boundary", "r²SCAN": -1.12, "PBEsol": -1.25, "RPBE": -1.04}, {"member": "Σ3 (112)[1-10] symmetric tilt boundary", "r²SCAN": -1.6, "PBEsol": -1.73, "RPBE": -1.45}, {"member": "Σ9 (221)[1-10] symmetric tilt boundary", "r²SCAN": -1.74, "PBEsol": -1.9, "RPBE": -1.55}, {"member": "Σ5 (001) twist boundary", "r²SCAN": -1.37, "PBEsol": -1.49, "RPBE": -1.25}, {"member": "Σ7 (321)[-111] symmetric tilt boundary", "r²SCAN": -1.63, "PBEsol": -1.86, "RPBE": -1.49}, {"member": "Σ9 (114)[1-10] symmetric tilt boundary", "r²SCAN": -1.68, "PBEsol": -1.9, "RPBE": -1.56}, {"member": "Σ5 (210)[001] symmetric tilt boundary", "r²SCAN": -1.85, "PBEsol": -1.9, "RPBE": -1.69}, {"member": "Σ5 (310)[001] symmetric tilt boundary", "r²SCAN": -1.77, "PBEsol": -1.95, "RPBE": -1.6}], "agreement": {"margin": 0.05, "all methods": {"on_each_member's_sign": {"agree": 8, "disagree": 0, "too_close_to_tell": 1}, "on_each_pair's_order": {"agree": 26, "disagree": 0, "too_close_to_tell": 10}}, "PBEsol against r²SCAN": {"on_each_member's_sign": {"agree": 8, "disagree": 0, "too_close_to_tell": 1}, "on_each_pair's_order": {"agree": 26, "disagree": 0, "too_close_to_tell": 10}, "mean_difference": -0.137, "mean_absolute_difference_as_percent_of_the_mean_size": 9.6, "mean_absolute_difference_in_changes_between_members_as_percent_of_their_mean_size": 15.0}, "RPBE against r²SCAN": {"on_each_member's_sign": {"agree": 8, "disagree": 0, "too_close_to_tell": 1}, "on_each_pair's_order": {"agree": 31, "disagree": 0, "too_close_to_tell": 5}, "mean_difference": 0.126, "mean_absolute_difference_as_percent_of_the_mean_size": 8.8, "mean_absolute_difference_in_changes_between_members_as_percent_of_their_mean_size": 11.1}}}, {"quantity": "change in the ideal work of separation, in eV for each guest, when the boundary is parted into two free faces, with the guest in its lowest form on or just under either face", "methods_and_checks": ["r²SCAN relaxations, from a learned potential's search, with the other methods as single points on those structures, scaled to their own lattices. They're at 0 K, with one guest in a small periodic cell. In our tests on 14 cases in metals, twice the area moved the lowest segregation energy by 0.04 eV on average (6% of the mean size, and at most 0.20 eV), and the change in the work of separation by 0.05 eV on average (5% of the mean size, and at most 0.39 eV). Harder searches on other potentials found a form over 0.05 eV lower, in the bulk or at the boundary, in none of 40 random cases, and on the faces in 1 of 40. This sort passed its lab check, of the sign of a guest's effect on cohesion in metals. Most of those measurements are loose, and the size of the change is unchecked."], "members": [{"member": "Σ3 (111)[1-10] symmetric tilt boundary", "r²SCAN": -1.37, "PBEsol": -1.3, "RPBE": -1.12}, {"member": "Σ11 (113)[1-10] symmetric tilt boundary", "r²SCAN": -0.96, "PBEsol": -0.84, "RPBE": -0.74}, {"member": "Σ3 (112)[1-10] symmetric tilt boundary", "r²SCAN": -0.49, "PBEsol": -0.35, "RPBE": -0.33}, {"member": "Σ9 (221)[1-10] symmetric tilt boundary", "r²SCAN": 0.0, "PBEsol": 0.17, "RPBE": 0.09}, {"member": "Σ5 (001) twist boundary", "r²SCAN": -1.15, "PBEsol": -0.99, "RPBE": -0.93}, {"member": "Σ7 (321)[-111] symmetric tilt boundary", "r²SCAN": -0.24, "PBEsol": -0.01, "RPBE": -0.11}, {"member": "Σ9 (114)[1-10] symmetric tilt boundary", "note": "The parted cell's thin grains or its second boundary changed as it relaxed. ", "r²SCAN": -0.71, "PBEsol": -0.5, "RPBE": -0.53}, {"member": "Σ5 (210)[001] symmetric tilt boundary", "note": "So its faces are metastable, and the value of a guest that disturbs them is unsure by up to about 0.5 eV.", "r²SCAN": -0.23, "PBEsol": -0.15, "RPBE": -0.09}, {"member": "Σ5 (310)[001] symmetric tilt boundary", "r²SCAN": -0.59, "PBEsol": -0.39, "RPBE": -0.44}], "agreement": {"margin": 0.05, "all methods": {"on_each_member's_sign": {"agree": 7, "disagree": 0, "too_close_to_tell": 2}, "on_each_pair's_order": {"agree": 34, "disagree": 0, "too_close_to_tell": 2}}, "PBEsol against r²SCAN": {"on_each_member's_sign": {"agree": 7, "disagree": 0, "too_close_to_tell": 2}, "on_each_pair's_order": {"agree": 34, "disagree": 0, "too_close_to_tell": 2}, "mean_difference": 0.153, "mean_absolute_difference_as_percent_of_the_mean_size": 24.0, "mean_absolute_difference_in_changes_between_members_as_percent_of_their_mean_size": 12.3}, "RPBE against r²SCAN": {"on_each_member's_sign": {"agree": 8, "disagree": 0, "too_close_to_tell": 1}, "on_each_pair's_order": {"agree": 35, "disagree": 0, "too_close_to_tell": 1}, "mean_difference": 0.171, "mean_absolute_difference_as_percent_of_the_mean_size": 26.8, "mean_absolute_difference_in_changes_between_members_as_percent_of_their_mean_size": 11.1}}}]}